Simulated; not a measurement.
{"material": "Fm-3m Ir(111) on Pbcm PbO(100)", "family": "metals on semiconductors and insulators", "design": {"substrate": "PbO", "film": "Ir", "fit": 1}, "method": "One abrupt interface between two stoichiometric slabs in vacuum, at 0 K, with the film strained to the substrate. Indices are on the axes of each space group's standard setting. Each crystal was relaxed beforehand in r²SCAN+rVV10 in VASP. The learned potential PET-MAD ranked its faces and endings, and with D3 chose the arrangement, and but for magnetic metals and some other magnets set the film's thinning and inner displacements and each slab's far face, which DFT holds as they are. r²SCAN+rVV10 in our DFT code (PAW, 480 eV, dipole correction) relaxed up to 6 Å on each side of the interface, and the same atoms of each slab alone, for up to three pairs of endings. The values are those of the pair with the highest work of separation less the cost of its two cuts, which is the potential's less what the bare slabs gain in DFT. Band edges are those of the unstrained bulk crystals in HSE06, plus any spin–orbit shift from r²SCAN in VASP, lined up by the atoms' potentials in each slab's middle, and followed to the interface along any field there.", "check_against_measurements": {"summary": "The barriers were compared with published measurements on 249 pairs, whatever face was measured and with a pair's two barriers related by its measured gap, and were 0.45 eV off for electrons and 0.53 for holes (root mean square), with the largest misses on wide gaps. Their differences between two substrates under one metal beat predicting none, though for electrons only narrowly without the gaps of over 5 eV, but those between two metals on one substrate didn't: they were 0.44 eV off against 0.38, though 70% of those measured at 0.2 eV or more had the right sign. The works were compared with those of 62 pairs, mostly from liquid drops on ceramics or glass and then raised by 28% (the median by which the solid metals' calculated surface energies exceed their liquids' measured surface tensions), and were 0.76 J/m² too high on average, most of all on nitrides, SiC and diamond, and their differences were worse than predicting none (1.04 against 0.54 J/m²). The dipole is unchecked. Where two metals' barriers were calculated to differ by 0.65 eV or more, the measured difference was typically a third of that, so a ranking of metals is the calculation's, and may not hold in real contacts. The 25 electron barriers that were calculated at 0.6 eV or less, with 1.5 eV or more for holes, were 0.5 eV too low on average. About a fifth of the library was added after this comparison: most of its magnets, ordered alloys and semimetals, every crystal of over 24 atoms, and those with Pr, Nd or a noble gas. Eleven electron barriers with those metals, seven of them Cr's, were then 0.77 eV off, or 0.43 without Cr on BN, which was 2.2 eV too low. Three more were stopped unfinished.", "properties": {"electron barrier": {"bar": "missed, with an error in a change of substrate of 0.63 eV, against a bar of 0.40 and 1.31 for predicting no change", "least_change_taken_as_resolved": "0.65 eV"}, "hole barrier": {"bar": "missed, with an error in a change of substrate of 0.80 eV, against a bar of 0.40 and 1.71 for predicting no change", "least_change_taken_as_resolved": "0.8 eV"}}, "failed": {"a barrier's change between two metals on one substrate": "an error of 0.44 eV, against a bar of 0.40 and 0.38 for predicting no change", "work of separation": "an error in a change of 1.04 J/m², against a bar of 0.45 and 0.54 for predicting no change"}}, "known_limit": "Against measurements of liquid metals on crystals with a gap, this method's works of separation did worse than predicting no change. They are those of ideal, clean faces, and can be many times the measured ones, above all on diamond, SiC and nitrides.", "warnings": ["Nothing tests how far the two crystals would react in time, or whether this interface could be grown. Other faces, endings or oxygen contents can give very different values."], "substrate": {"formula": "PbO", "space_group": "Pbcm", "lattice_lengths_A": [5.915, 5.502, 4.724], "face": "(100)", "cells_in_the_ending": 1, "outer_planes_before_relaxing": "Pb₂, O₂ at 0.6 Å, O₂ at 2.2 Å, Pb₂ at 2.7 Å", "on_the_relaxed_bare_face": "each element's outermost atom lies at a depth of 0.0 Å for Pb and 0.6 Å for O", "hse06_gap_eV": 2.9, "r2scan_rvv10_gap_without_spin_orbit_coupling_eV": 2.45, "spin_orbit_coupling_included": true, "bare_ionisation_energy_eV": 5.45, "bare_electron_affinity_eV": 2.55}, "film": {"formula": "Ir", "space_group": "Fm-3m", "lattice_lengths_A": [3.833, 3.833, 3.833], "face": "(111)", "cells_in_the_ending": 1, "outer_planes_before_relaxing": "Ir, Ir at 2.2 Å", "note": "The lattice lengths are the unstrained crystal's, and the bare levels the strained film's.", "bare_work_function_eV": 5.62}, "fit": "4 cells of Ir(111) on 1 of PbO(100), with [1-21] along [001], in 26.0 Å² and 56 atoms; the film is strained by +1.5% and +0.6% in the plane and −0.4% along its normal", "values": {"electron_barrier_eV": 0.85, "hole_barrier_eV": 2.05, "work_of_separation_J_per_m2": 1.22, "shortest_distance_across_A": 2.73, "interface_dipole_eV": 2.22}, "standard_errors": {}, "definitions": {"electron_barrier_eV": "The substrate's conduction edge less the Fermi level.", "hole_barrier_eV": "The Fermi level less the substrate's valence edge.", "work_of_separation_J_per_m2": "The energy to part the interface into two relaxed slabs, with the film still strained.", "shortest_distance_across_A": "The shortest distance between an atom of the substrate and one of the film.", "interface_dipole_eV": "How far joining raises the film's levels against the substrate's, from where a common vacuum level puts them."}, "search": ["the learned potential PET-MAD, with D3's dispersion, relaxed 32 placings, and has a work of separation of 1.32 J/m² for this one", "PbO ends, before relaxing and in one cell of its face, in Pb₂, O₂ at 0.6 Å, O₂ at 2.2 Å, Pb₂ at 2.7 Å"], "other_endings": [], "bonding": "shortest distance across 2.73 Å (Ir–Pb, the film's atom first); contacts within 1.17 times their covalent radii and 0.7 Å of both atoms' shortest: Ir–Pb 15.4 per nm² at 2.73–3.35 Å", "structure": {"cell_A": [[4.724, 0.0, 0.0], [0.0, 5.502, 0.0], [0.0, 0.0, 48.0]], "symbols": "Pb Pb O O O O Pb Pb Pb Pb O O O O Pb Pb Pb Pb O O O O Pb Pb Pb Pb O O O O Pb Pb Ir Ir Ir Ir Ir Ir Ir Ir Ir Ir Ir Ir Ir Ir Ir Ir Ir Ir Ir Ir Ir Ir Ir Ir", "substrate_atoms": 32, "positions_from_the_learned_potential_A": [[3.55, 2.79, 6.98], [1.19, 5.42, 6.97], [3.56, 4.98, 7.54], [1.19, 3.23, 7.54], [1.19, 0.49, 9.13], [3.56, 2.22, 9.13], [1.2, 2.67, 9.7], [3.56, 0.04, 9.69], [3.54, 2.81, 12.9], [1.18, 5.44, 12.9], [3.54, 5.0, 13.48], [1.18, 3.25, 13.48], [1.18, 0.5, 15.07], [3.54, 2.25, 15.07], [1.18, 2.69, 15.64], [3.54, 0.06, 15.64], [3.54, 2.81, 18.82], [1.18, 5.44, 18.82], [3.54, 5.0, 19.39], [1.18, 3.25, 19.39], [1.18, 0.5, 20.98], [3.54, 2.25, 20.98], [1.18, 2.69, 21.55], [3.54, 0.06, 21.55], [3.53, 2.81, 24.73], [1.17, 5.45, 24.73], [3.55, 5.0, 25.3], [1.18, 3.26, 25.3], [1.18, 0.51, 26.89], [3.54, 2.25, 26.89], [1.16, 2.69, 27.47], [3.53, 0.07, 27.47], [1.99, 4.81, 41.03], [2.78, 3.44, 38.88], [1.19, 3.44, 36.69], [1.98, 4.81, 34.45], [2.76, 3.45, 32.27], [1.19, 3.43, 30.09], [1.99, 2.06, 41.03], [2.78, 0.69, 38.88], [1.19, 0.69, 36.69], [1.98, 2.06, 34.46], [2.77, 0.69, 32.29], [1.19, 0.69, 30.13], [4.35, 0.68, 41.03], [0.41, 4.81, 38.88], [3.56, 4.81, 36.69], [4.34, 0.69, 34.46], [0.4, 4.8, 32.27], [3.55, 4.82, 30.09], [4.35, 3.44, 41.03], [0.41, 2.06, 38.88], [3.56, 2.06, 36.69], [4.35, 3.44, 34.45], [0.41, 2.06, 32.29], [3.55, 2.06, 30.13]], "relaxed_positions_A": [[3.55, 2.79, 6.98], [1.19, 5.42, 6.97], [3.56, 4.98, 7.54], [1.19, 3.23, 7.54], [1.19, 0.49, 9.13], [3.56, 2.22, 9.13], [1.2, 2.67, 9.7], [3.56, 0.04, 9.69], [3.54, 2.81, 12.9], [1.18, 5.44, 12.9], [3.54, 5.0, 13.48], [1.18, 3.25, 13.48], [1.18, 0.5, 15.07], [3.54, 2.25, 15.07], [1.18, 2.69, 15.64], [3.54, 0.06, 15.64], [3.54, 2.81, 18.82], [1.18, 5.44, 18.82], [3.54, 5.0, 19.39], [1.18, 3.25, 19.39], [1.18, 0.5, 20.98], [3.54, 2.25, 20.98], [1.18, 2.69, 21.55], [3.54, 0.06, 21.55], [3.54, 2.8, 24.73], [1.18, 5.45, 24.73], [3.54, 4.99, 25.3], [1.18, 3.26, 25.3], [1.18, 0.52, 26.88], [3.54, 2.23, 26.88], [1.18, 2.69, 27.47], [3.54, 0.06, 27.47], [1.98, 4.81, 41.02], [2.77, 3.44, 38.88], [1.19, 3.44, 36.69], [1.98, 4.81, 34.47], [2.76, 3.45, 32.27], [1.18, 3.43, 30.1], [1.98, 2.06, 41.02], [2.77, 0.68, 38.88], [1.19, 0.69, 36.69], [1.98, 2.06, 34.48], [2.76, 0.69, 32.29], [1.18, 0.69, 30.15], [4.35, 0.68, 41.02], [0.41, 4.81, 38.88], [3.55, 4.81, 36.69], [4.34, 0.68, 34.48], [0.4, 4.8, 32.27], [3.55, 4.82, 30.1], [4.35, 3.43, 41.02], [0.41, 2.06, 38.88], [3.55, 2.06, 36.69], [4.35, 3.43, 34.47], [0.39, 2.06, 32.29], [3.54, 2.06, 30.15]], "largest_force_eV_per_A": 0.027}, "run_times": ["structure search with the learned potential PET-MAD and D3 (56 atoms): 123 s on 16 vCPUs (AMD EPYC).", "r²SCAN+rVV10 potentials and edges of a bulk crystal in our DFT code (8 atoms): 3 s on 16 vCPUs (AMD EPYC).", "HSE06 band edges of a bulk crystal in our DFT code (8 atoms): 5 s on 16 vCPUs (AMD EPYC).", "r²SCAN+rVV10 relaxation of a slab in our DFT code, 3 runs (24 to 56 atoms): 37 to 185 s each on 16 vCPUs (AMD EPYC, Intel Xeon).", "r²SCAN+rVV10 single point of a slab in our DFT code, 3 runs (24 to 56 atoms): 21 to 138 s each on 16 vCPUs (AMD EPYC)."]}